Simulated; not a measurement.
{"formula": "UIrB3", "space_group": "P6_3/mmc", "property": "orbital make-up of the electronic states", "method": {"name": "r²SCAN, with Löwdin's projections of the states", "program": "our DFT code", "known_error": "In our tests on 61 crystals, our DFT code and VASP agreed within 0.05 eV on a centre and 1 point on a share nine times in ten, but another choice of orbitals often changes a share by 10 to 60% of itself, and typically moves a centre by 0.1 eV, or by 0.3 for an early metal's d and 0.7 for a metal's p."}, "notes": ["Our DFT code projects the states on free atoms' orbitals, made orthogonal by Löwdin's method, and our own script averages over energy, so counts and shares are approximate.", "A shell's centre is the mean energy of the middle 80% of its filled states, over all its element's atoms, and its marks are the means around their 10% and 90% points. Its count includes its share of the bonds, so a formally empty shell has one too.", "Energies are from the Fermi level, and states are counted down to −12 eV, or −17 for U 6d and B 2p. A shell may have gaps between its marks, so its centre is a mean and needn't be a level. Weight in a distant band can pull a mark far out, and the centre too.", "In reality the 5f states of U are much changed by spin–orbit coupling and by correlation, which are left out, so their figures are only a rough guide.", "Densities of states are of both spins, and are converged to about 5%, except beside narrow peaks and in dips. Those at the Fermi level are averaged over about 0.1 eV, so beside a steep edge they take in its tail.", "The rest of the states lies in shells that aren't named, such as most elements' outer s, or in no orbital, as between the atoms. Most metals' empty p shells aren't projected on, so their neighbours' counts and shares take in part of that weight.", "The d shell of U is wide enough to take in part of the neighbours' states, so its weight in the filled states and at the Fermi level can be too high.", "These states are calculated without spin–orbit coupling, which would split Ir 5d.", "The remaining notes are on the crystal's structure and ground state.", "A partly filled 5f shell has several states in r²SCAN, and a calculation can end in one that is up to 0.1 eV per atom above the lowest, with another gap and another ranking of the magnetic orders. In our tests, r²SCAN's volumes for metals with moments on uranium ran from 4% too small to 7% too large.", "DFT can miss strong correlation in the 5f bands of uranium, so the real states at the Fermi level may be quite different.", "r²SCAN can give a metal moments that are too large, or that the real one lacks, and can choose the wrong order."], "caution": "The crystal's structure or ground state is in some doubt; see the notes after the results.", "values": {"filled_shells": {"U 6d": {"electrons_per_atom": 2.8, "centre_eV": -4.65, "lower_mark_eV": -9.7, "upper_mark_eV": -1.5}, "U 5f": {"electrons_per_atom": 2.8, "centre_eV": -1.19, "lower_mark_eV": -3.9, "upper_mark_eV": -0.2}, "Ir 5d": {"electrons_per_atom": 7.6, "centre_eV": -4.15, "lower_mark_eV": -7.1, "upper_mark_eV": -1.5}, "B 2p": {"electrons_per_atom": 2.3, "centre_eV": -4.19, "lower_mark_eV": -8.9, "upper_mark_eV": -1.3}}, "states_at_the_fermi_level_per_eV_per_atom": 0.54, "mean_states_per_eV_per_atom_in_ranges_from_the_fermi_level": {"−1.5 to 0 eV": 0.49, "−0.3 to 0 eV": 0.55, "0 to 0.3 eV": 0.56, "0 to 1.5 eV": 0.97}, "shares_at_the_fermi_level_percent": {"U 5f": 68, "Ir 5d": 12, "B 2p": 10, "U 6d": 8, "the rest": 2}, "states_at_the_fermi_level_per_eV_per_atom_of_its_element": {"U 6d": 0.2, "U 5f": 1.82, "Ir 5d": 0.33, "B 2p": 0.088}}, "structure": {"cell": {"a": 5.028, "c": 5.241}, "sites": [["U", "2c", "1/3", "2/3", 0.25], ["Ir", "2a", 0, 0, 0], ["B", "6h", 0.782, 0.564, 0.25]], "relaxed_in": "r²SCAN", "starting_structure": "a guess, made by putting other elements into another crystal's structure, and relaxing or resizing it with learned potentials"}, "ground_state": {"method": "r²SCAN", "program": "our DFT code", "energy_above_hull_meV_per_atom": 9, "magnetic_order": "ferromagnetic"}, "notes_on_the_results": {"notes": ["Within 1.5 eV of the Fermi level the density of states, per eV and atom and averaged over about 0.1 eV, is highest (1.59) at +1.00 eV. Within 1.5 eV of the Fermi level it is lowest (0.28) at −0.70 eV.", "The remaining notes are on the crystal's structure and ground state.", "The ground state's moments on uranium are the spins alone, without the orbital moments that spin–orbit coupling brings. The real moments on uranium, and their order, may be quite different, and in many such metals they vanish.", "Spin–orbit coupling takes the ground state's density of states at the Fermi level from 0.54 to 0.69 per eV per atom. So large a change may come from a sharp peak, and is then unreliable."]}, "run_times": {"this_property": ["Our DFT code, r²SCAN single point with density of states (10 atoms, 448 k-points, 2,925-point k-mesh for the density of states, spin-polarised): 29 s on 16 vCPUs (Intel Xeon)."]}}